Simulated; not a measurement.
{"material": "Fm-3m MgSe(100) on P4/nmm LiOH(001)", "family": "junctions of semiconductors and insulators", "design": {"substrate": "LiOH", "film": "MgSe", "fit": 1}, "method": "One abrupt interface between two stoichiometric slabs in vacuum, at 0 K, with the film strained to the substrate. Indices are on the axes of each space group's standard setting. Each crystal was relaxed beforehand in r²SCAN+rVV10 in VASP. The learned potential PET-MAD ranked its faces and endings, and with D3 chose the arrangement, and but for magnetic metals and some other magnets set the film's thinning and inner displacements and each slab's far face, which DFT holds as they are. r²SCAN+rVV10 in our DFT code (PAW, 480 eV, dipole correction) relaxed up to 6 Å on each side of the interface, and the same atoms of each slab alone, for up to three pairs of endings. The values are those of the pair with the highest work of separation less the cost of its two cuts, which is the potential's less what the bare slabs gain in DFT. Band edges are those of the unstrained bulk crystals in HSE06, plus any spin–orbit shift from r²SCAN in VASP, lined up by the atoms' potentials in each slab's middle, and followed to the interface along any field there.", "check_against_measurements": {"summary": "The valence offsets were compared with published measurements on 103 pairs, whatever face was measured, and the conduction offsets on 40, many of them derived from measured gaps. They were 0.91 and 0.93 eV off (root mean square). Half of the valence offsets were within 0.38 eV, but 19 missed by over 1 eV, and the worst by 3.9 eV. Sorted afterwards, those with a face that is said to be made neutral by a partly filled plane, or with a warning of a field, did no better than predicting no change, and those with a gap of over 6 eV were about 1.2 eV off. The work and the dipole are unchecked. About a fifth of the library was added after this comparison: most of its magnets, ordered alloys and semimetals, every crystal of over 24 atoms, and those with Pr, Nd or a noble gas.", "properties": {"valence offset": {"bar": "missed, with a mean error in a change of 0.92 eV, against a bar of 0.35 and 1.76 for predicting no change", "least_change_taken_as_resolved": "0.95 eV"}, "conduction offset": {"bar": "missed, with a mean error in a change of 0.70 eV, against a bar of 0.35 and 1.42 for predicting no change", "least_change_taken_as_resolved": "0.95 eV"}}}, "known_limit": "Our DFT code often warns that a k-mesh, which is shifted off Γ, lacks the crystal's symmetry. For 107 bulk crystals with that warning, the HSE06 gaps were within 0.1 eV of VASP's. Its effect on the slabs is untested.", "warnings": ["Nothing tests how far the two crystals would react in time, or whether this interface could be grown. Other faces, endings or oxygen contents can give very different values."], "substrate": {"formula": "LiOH", "space_group": "P4/nmm", "lattice_lengths_A": [3.505, 3.505, 4.086], "face": "(001)", "cells_in_the_ending": 1, "outer_planes_before_relaxing": "H, O at 1.0 Å, Li₂ at 1.8 Å, O at 2.6 Å", "on_the_relaxed_bare_face": "each element's outermost atom lies at a depth of 0.0 Å for H, 1.0 Å for O and 1.8 Å for Li", "hse06_gap_eV": 6.19, "r2scan_rvv10_gap_without_spin_orbit_coupling_eV": 4.93, "spin_orbit_coupling_included": false, "bare_ionisation_energy_eV": 6.0, "bare_electron_affinity_eV": -0.19}, "film": {"formula": "MgSe", "space_group": "Fm-3m", "lattice_lengths_A": [5.451, 5.451, 5.451], "face": "(100)", "cells_in_the_ending": 1, "outer_planes_before_relaxing": "MgSe, MgSe at 2.7 Å", "on_the_relaxed_bare_face": "each element's outermost atom lies at a depth of 0.0 Å for Se and 0.2 Å for Mg", "note": "The lattice lengths are the unstrained crystal's, and the bare levels the strained film's.", "hse06_gap_eV": 2.54, "r2scan_rvv10_gap_without_spin_orbit_coupling_eV": 2.47, "spin_orbit_coupling_included": true, "bare_ionisation_energy_eV": 5.5, "bare_electron_affinity_eV": 2.96}, "fit": "4 cells of MgSe(100) on 5 of LiOH(001), with [01-1] along [120], in 61.4 Å² and 206 atoms; the film is strained by +1.7% and +1.7% in the plane and −0.7% along its normal", "values": {"valence_offset_eV": 2.64, "conduction_offset_eV": -1.01, "work_of_separation_J_per_m2": 0.33, "shortest_distance_across_A": 2.04, "interface_dipole_eV": 2.14, "alignment": "straddling (type I), with the lower conduction edge in MgSe and the higher valence edge in MgSe"}, "standard_errors": {}, "definitions": {"valence_offset_eV": "The film's valence edge less the substrate's.", "conduction_offset_eV": "The film's conduction edge less the substrate's.", "work_of_separation_J_per_m2": "The energy to part the interface into two relaxed slabs, with the film still strained.", "shortest_distance_across_A": "The shortest distance between an atom of the substrate and one of the film.", "interface_dipole_eV": "How far joining raises the film's levels against the substrate's, from where a common vacuum level puts them."}, "search": ["the learned potential PET-MAD, with D3's dispersion, relaxed 32 placings, and has a work of separation of 0.40 J/m² for this one", "LiOH ends, before relaxing and in one cell of its face, in H, O at 1.0 Å, Li₂ at 1.8 Å, O at 2.6 Å", "MgSe ends, before relaxing and in one cell of its face, in MgSe, MgSe at 2.7 Å"], "other_endings": [], "bonding": "shortest distance across 2.04 Å (Mg–O, the film's atom first); contacts within 1.17 times their covalent radii and 0.7 Å of both atoms' shortest: Mg–O 1.6 per nm² at 2.04 Å", "structure": {"cell_A": [[3.505, 7.009, 0.0], [-7.009, 3.505, 0.0], [0.0, 0.0, 51.2]], "symbols": "H O Li Li O H H O Li Li O H H O Li Li O H H O Li Li O H H O Li Li O H H O Li Li O H H O Li Li O H H O Li Li O H H O Li Li O H H O Li Li O H H O Li Li O H H O Li Li O H H O Li Li O H H O Li Li O H H O Li Li O H H O Li Li O H H O Li Li O H H O Li Li O H H O Li Li O H H O Li Li O H H O Li Li O H H O Li Li O H H O Li Li O H H O Li Li O H H O Li Li O H Mg Se Mg Se Mg Se Mg Se Mg Se Mg Se Mg Se Mg Se Mg Se Mg Se Mg Se Mg Se Mg Se Mg Se Mg Se Mg Se Mg Se Mg Se Mg Se Mg Se Mg Se Mg Se Mg Se Mg Se Mg Se Mg Se Mg Se Mg Se", "substrate_atoms": 150, "positions_from_the_learned_potential_A": [[-3.5, 5.25, 6.55], [-3.5, 5.25, 7.51], [-3.5, 3.5, 8.35], [-1.75, 5.25, 8.35], [-1.75, 3.5, 9.19], [-1.76, 3.49, 10.15], [-3.51, 5.25, 10.63], [-3.5, 5.26, 11.59], [-3.5, 3.5, 12.43], [-1.75, 5.26, 12.43], [-1.75, 3.5, 13.27], [-1.75, 3.5, 14.23], [-3.5, 5.26, 14.71], [-3.5, 5.26, 15.67], [-3.5, 3.5, 16.51], [-1.75, 5.26, 16.51], [-1.75, 3.5, 17.36], [-1.75, 3.5, 18.32], [-3.5, 5.26, 18.8], [-3.5, 5.26, 19.76], [-3.5, 3.5, 20.6], [-1.75, 5.26, 20.6], [-1.75, 3.5, 21.44], [-1.68, 3.4, 22.4], [-3.09, 5.02, 22.75], [-3.38, 5.3, 23.62], [-3.46, 3.56, 24.59], [-1.77, 5.37, 24.74], [-1.71, 3.54, 25.31], [-1.51, 3.57, 26.25], [-3.5, 8.75, 6.55], [-3.5, 8.76, 7.51], [-3.5, 7.01, 8.35], [-1.75, 8.76, 8.35], [-1.75, 7.01, 9.19], [-1.76, 7.0, 10.15], [-3.51, 8.76, 10.63], [-3.5, 8.76, 11.59], [-3.5, 7.01, 12.43], [-1.75, 8.76, 12.43], [-1.75, 7.01, 13.27], [-1.75, 7.01, 14.23], [-3.5, 8.76, 14.71], [-3.5, 8.76, 15.67], [-3.5, 7.01, 16.51], [-1.75, 8.76, 16.51], [-1.75, 7.01, 17.36], [-1.75, 7.01, 18.32], [-3.5, 8.76, 18.8], [-3.5, 8.76, 19.76], [-3.5, 7.01, 20.6], [-1.75, 8.76, 20.6], [-1.75, 7.01, 21.44], [-1.69, 7.02, 22.4], [-3.17, 9.23, 22.74], [-3.41, 8.93, 23.62], [-3.88, 7.12, 23.52], [-1.78, 8.86, 24.7], [-1.76, 7.17, 25.9], [-2.72, 7.13, 25.79], [-0.0, 1.74, 6.55], [0.0, 1.75, 7.51], [-3.5, 10.51, 8.35], [-5.26, 5.25, 8.35], [-5.25, 3.5, 9.19], [-5.27, 3.49, 10.15], [-0.01, 1.75, 10.63], [-0.0, 1.75, 11.59], [0.0, 0.0, 12.43], [-5.26, 5.26, 12.43], [-5.26, 3.5, 13.27], [-5.26, 3.5, 14.23], [-0.0, 1.75, 14.71], [-0.0, 1.75, 15.67], [0.0, 0.0, 16.51], [-5.26, 5.26, 16.51], [-5.26, 3.5, 17.36], [-5.26, 3.5, 18.32], [-0.0, 1.75, 18.8], [-0.0, 1.75, 19.76], [0.0, 0.0, 20.6], [-5.26, 5.26, 20.6], [-5.26, 3.5, 21.44], [-5.13, 3.57, 22.39], [-0.13, 1.62, 22.67], [0.04, 1.87, 23.58], [0.06, 0.14, 24.55], [-5.18, 5.32, 24.4], [-5.2, 3.67, 25.31], [-5.4, 3.64, 26.25], [-0.0, 5.25, 6.55], [0.0, 5.25, 7.51], [0.0, 3.5, 8.35], [1.75, 5.25, 8.35], [-5.25, 7.01, 9.19], [1.74, 3.49, 10.15], [-0.01, 5.25, 10.63], [-0.0, 5.26, 11.59], [-0.0, 3.5, 12.43], [1.75, 5.26, 12.43], [1.75, 3.5, 13.27], [1.75, 3.5, 14.23], [-0.0, 5.26, 14.71], [-0.0, 5.26, 15.67], [-0.0, 3.5, 16.51], [1.75, 5.26, 16.51], [1.75, 3.5, 17.36], [1.75, 3.5, 18.32], [-0.0, 5.26, 18.8], [-0.0, 5.26, 19.76], [-0.0, 3.5, 20.6], [1.75, 5.26, 20.6], [1.75, 3.5, 21.44], [1.33, 3.27, 22.28], [-0.17, 5.59, 22.88], [-0.05, 5.48, 23.83], [0.02, 3.63, 24.47], [1.81, 5.42, 24.5], [-5.14, 7.11, 25.02], [-4.96, 6.94, 25.95], [-0.0, 8.75, 6.55], [0.0, 8.76, 7.51], [0.0, 7.01, 8.35], [-1.75, 1.75, 8.35], [1.76, 7.01, 9.19], [1.74, 7.0, 10.15], [-0.01, 8.76, 10.63], [-0.0, 8.76, 11.59], [-0.0, 7.01, 12.43], [-1.75, 1.75, 12.43], [1.75, 7.01, 13.27], [1.75, 7.01, 14.23], [-0.0, 8.76, 14.71], [-0.0, 8.76, 15.67], [-0.0, 7.01, 16.51], [-1.75, 1.75, 16.51], [1.75, 7.01, 17.36], [1.75, 7.01, 18.32], [-0.0, 8.76, 18.8], [-0.0, 8.76, 19.76], [-0.0, 7.01, 20.6], [-1.75, 1.75, 20.6], [1.75, 7.01, 21.44], [1.71, 6.93, 22.4], [-0.11, 8.65, 22.88], [-0.05, 8.78, 23.83], [0.01, 7.12, 24.82], [-1.72, 1.82, 24.51], [1.86, 7.09, 25.35], [1.85, 7.33, 26.29], [-1.68, 7.25, 44.45], [-0.8, 4.61, 44.65], [-0.8, 4.62, 41.93], [-1.68, 7.24, 41.84], [-1.68, 7.24, 39.17], [-0.8, 4.61, 39.17], [-0.8, 4.61, 36.46], [-1.68, 7.24, 36.46], [-1.68, 7.24, 33.76], [-0.8, 4.61, 33.76], [-0.8, 4.65, 31.01], [-1.68, 7.24, 31.01], [-3.45, 3.74, 28.53], [-0.7, 4.61, 28.3], [-3.43, 3.74, 44.45], [0.95, 8.12, 44.65], [0.95, 8.12, 41.93], [-3.43, 3.74, 41.84], [-3.43, 3.74, 39.17], [0.95, 8.12, 39.17], [0.95, 8.12, 36.46], [-3.43, 3.74, 36.46], [-3.43, 3.74, 33.76], [0.95, 8.12, 33.76], [0.91, 8.12, 31.01], [-3.43, 3.74, 31.1], [-1.62, 7.23, 27.92], [0.94, 8.22, 28.3], [1.83, 5.49, 44.45], [-4.31, 6.36, 44.65], [-4.3, 6.37, 41.93], [1.82, 5.49, 41.84], [1.83, 5.49, 39.17], [-4.31, 6.37, 39.17], [-4.31, 6.37, 36.46], [1.83, 5.49, 36.46], [1.83, 5.49, 33.76], [-4.31, 6.37, 33.76], [-4.26, 6.37, 31.01], [1.82, 5.48, 31.1], [0.09, 1.99, 28.54], [-4.31, 6.28, 28.26], [0.08, 1.99, 44.45], [-2.55, 9.87, 44.65], [-2.55, 9.87, 41.93], [0.07, 1.98, 41.84], [0.07, 1.98, 39.17], [-2.55, 9.87, 39.17], [-2.55, 9.87, 36.46], [0.07, 1.98, 36.46], [0.07, 1.98, 33.76], [-2.55, 9.87, 33.76], [-2.55, 9.83, 31.02], [0.07, 1.98, 31.11], [1.83, 5.45, 28.53], [-2.66, 9.86, 28.33]], "relaxed_positions_A": [[-3.5, 5.25, 6.55], [-3.5, 5.25, 7.51], [-3.5, 3.5, 8.35], [-1.75, 5.25, 8.35], [-1.75, 3.5, 9.19], [-1.76, 3.49, 10.15], [-3.51, 5.25, 10.63], [-3.5, 5.26, 11.59], [-3.5, 3.5, 12.43], [-1.75, 5.26, 12.43], [-1.75, 3.5, 13.27], [-1.75, 3.5, 14.23], [-3.5, 5.26, 14.71], [-3.5, 5.26, 15.67], [-3.5, 3.5, 16.51], [-1.75, 5.26, 16.51], [-1.75, 3.5, 17.36], [-1.75, 3.5, 18.32], [-3.5, 5.26, 18.8], [-3.5, 5.26, 19.76], [-3.5, 3.5, 20.6], [-1.75, 5.26, 20.6], [-1.75, 3.5, 21.44], [-1.66, 3.39, 22.39], [-3.07, 5.01, 22.77], [-3.38, 5.3, 23.63], [-3.46, 3.56, 24.62], [-1.77, 5.38, 24.77], [-1.71, 3.54, 25.33], [-1.5, 3.57, 26.27], [-3.5, 8.75, 6.55], [-3.5, 8.76, 7.51], [-3.5, 7.01, 8.35], [-1.75, 8.76, 8.35], [-1.75, 7.01, 9.19], [-1.76, 7.0, 10.15], [-3.51, 8.76, 10.63], [-3.5, 8.76, 11.59], [-3.5, 7.01, 12.43], [-1.75, 8.76, 12.43], [-1.75, 7.01, 13.27], [-1.75, 7.01, 14.23], [-3.5, 8.76, 14.71], [-3.5, 8.76, 15.67], [-3.5, 7.01, 16.51], [-1.75, 8.76, 16.51], [-1.75, 7.01, 17.36], [-1.75, 7.01, 18.32], [-3.5, 8.76, 18.8], [-3.5, 8.76, 19.76], [-3.5, 7.01, 20.6], [-1.75, 8.76, 20.6], [-1.75, 7.01, 21.44], [-1.7, 7.02, 22.4], [-3.15, 9.23, 22.75], [-3.41, 8.93, 23.63], [-3.88, 7.12, 23.56], [-1.78, 8.86, 24.74], [-1.76, 7.16, 25.91], [-2.72, 7.13, 25.83], [-0.0, 1.74, 6.55], [0.0, 1.75, 7.51], [-3.5, 10.51, 8.35], [-5.26, 5.25, 8.35], [-5.25, 3.5, 9.19], [-5.27, 3.49, 10.15], [-0.01, 1.75, 10.63], [0.0, 1.75, 11.59], [0.0, 0.0, 12.43], [-5.26, 5.26, 12.43], [-5.26, 3.5, 13.27], [-5.26, 3.5, 14.23], [0.0, 1.75, 14.71], [0.0, 1.75, 15.67], [0.0, 0.0, 16.51], [-5.26, 5.26, 16.51], [-5.26, 3.5, 17.36], [-5.26, 3.5, 18.32], [0.0, 1.75, 18.8], [0.0, 1.75, 19.76], [0.0, 0.0, 20.6], [-5.26, 5.26, 20.6], [-5.26, 3.5, 21.44], [-5.11, 3.58, 22.39], [-0.13, 1.59, 22.67], [0.03, 1.88, 23.57], [0.06, 0.14, 24.57], [-5.18, 5.31, 24.41], [-5.2, 3.68, 25.32], [-5.39, 3.66, 26.27], [-0.0, 5.25, 6.55], [0.0, 5.25, 7.51], [0.0, 3.5, 8.35], [1.75, 5.25, 8.35], [-5.25, 7.01, 9.19], [1.74, 3.49, 10.15], [-0.01, 5.25, 10.63], [0.0, 5.26, 11.59], [0.0, 3.5, 12.43], [1.75, 5.26, 12.43], [1.75, 3.5, 13.27], [1.75, 3.5, 14.23], [0.0, 5.26, 14.71], [0.0, 5.26, 15.67], [0.0, 3.5, 16.51], [1.75, 5.26, 16.51], [1.75, 3.5, 17.36], [1.75, 3.5, 18.32], [0.0, 5.26, 18.8], [0.0, 5.26, 19.76], [0.0, 3.5, 20.6], [1.75, 5.26, 20.6], [1.75, 3.5, 21.44], [1.34, 3.27, 22.29], [-0.17, 5.59, 22.89], [-0.05, 5.48, 23.83], [0.02, 3.64, 24.47], [1.81, 5.42, 24.53], [-5.15, 7.11, 25.03], [-4.97, 6.94, 25.97], [-0.0, 8.75, 6.55], [0.0, 8.76, 7.51], [0.0, 7.01, 8.35], [-1.75, 1.75, 8.35], [1.76, 7.01, 9.19], [1.74, 7.0, 10.15], [-0.01, 8.76, 10.63], [0.0, 8.76, 11.59], [0.0, 7.01, 12.43], [-1.75, 1.75, 12.43], [1.75, 7.01, 13.27], [1.75, 7.01, 14.23], [0.0, 8.76, 14.71], [0.0, 8.76, 15.67], [0.0, 7.01, 16.51], [-1.75, 1.75, 16.51], [1.75, 7.01, 17.36], [1.75, 7.01, 18.32], [0.0, 8.76, 18.8], [0.0, 8.76, 19.76], [0.0, 7.01, 20.6], [-1.75, 1.75, 20.6], [1.75, 7.01, 21.44], [1.71, 6.92, 22.4], [-0.12, 8.65, 22.89], [-0.05, 8.78, 23.84], [0.0, 7.13, 24.85], [-1.73, 1.82, 24.53], [1.86, 7.1, 25.37], [1.85, 7.34, 26.3], [-1.68, 7.25, 44.48], [-0.8, 4.61, 44.68], [-0.8, 4.62, 41.97], [-1.68, 7.24, 41.87], [-1.68, 7.24, 39.2], [-0.8, 4.61, 39.2], [-0.8, 4.61, 36.5], [-1.68, 7.24, 36.5], [-1.68, 7.24, 33.79], [-0.8, 4.61, 33.79], [-0.81, 4.65, 31.05], [-1.68, 7.24, 31.02], [-3.44, 3.74, 28.54], [-0.73, 4.59, 28.32], [-3.43, 3.74, 44.48], [0.95, 8.11, 44.68], [0.95, 8.12, 41.97], [-3.43, 3.73, 41.87], [-3.43, 3.74, 39.2], [0.95, 8.12, 39.2], [0.95, 8.12, 36.5], [-3.43, 3.74, 36.5], [-3.43, 3.74, 33.79], [0.95, 8.12, 33.79], [0.91, 8.11, 31.05], [-3.43, 3.74, 31.11], [-1.62, 7.22, 27.95], [0.96, 8.18, 28.32], [1.83, 5.49, 44.48], [-4.3, 6.36, 44.68], [-4.3, 6.37, 41.97], [1.82, 5.49, 41.87], [1.83, 5.49, 39.2], [-4.31, 6.36, 39.2], [-4.31, 6.36, 36.5], [1.83, 5.49, 36.5], [1.83, 5.49, 33.79], [-4.31, 6.36, 33.79], [-4.27, 6.37, 31.04], [1.83, 5.48, 31.12], [0.09, 1.98, 28.56], [-4.32, 6.31, 28.26], [0.08, 1.99, 44.48], [-2.55, 9.87, 44.68], [-2.55, 9.87, 41.97], [0.07, 1.98, 41.87], [0.07, 1.98, 39.2], [-2.55, 9.87, 39.2], [-2.55, 9.87, 36.5], [0.07, 1.98, 36.5], [0.07, 1.98, 33.79], [-2.55, 9.87, 33.79], [-2.55, 9.83, 31.06], [0.08, 1.99, 31.13], [1.83, 5.46, 28.55], [-2.62, 9.87, 28.34]], "largest_force_eV_per_A": 0.052}, "run_times": ["structure search with the learned potential PET-MAD and D3 (206 atoms): 727 s on 16 vCPUs (AMD EPYC).", "r²SCAN+rVV10 potentials and edges of a bulk crystal in our DFT code, 2 runs (2 to 6 atoms): 3 to 5 s each on 16 vCPUs (AMD EPYC).", "HSE06 band edges of a bulk crystal in our DFT code, 2 runs (2 to 6 atoms): 5 to 6 s each on 16 vCPUs (AMD EPYC).", "r²SCAN+rVV10 relaxation of a slab in our DFT code, 3 runs (56 to 206 atoms): 41 to 277 s each on 16 vCPUs (AMD EPYC, Intel Xeon).", "r²SCAN+rVV10 single point of a slab in our DFT code, 3 runs (56 to 206 atoms): 78 to 605 s each on 16 vCPUs (AMD EPYC, Intel Xeon)."]}